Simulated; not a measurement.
{"series": "Adsorption of ZnEt2 on hydroxylated HfO₂", "what_changes": "its form and face", "about": "These values are gathered from the members' own records, and the series may have further members that aren't given here. A pair of members is compared in the methods that have both. The methods disagree on it if two put it in opposite orders, each by more than any stated margin, and it's otherwise too close to tell if one is within that margin. Signs are counted likewise. A percentage is null where the mean size is within the margin. Agreement between methods doesn't show that they're right.", "quantities": [{"quantity": "adsorption energy, in eV", "methods_and_checks": ["Plane-wave PAW DFT, with one adsorbate in a periodic slab's cell. A learned potential proposed the poses, r²SCAN+rVV10 relaxed the best, and the other functionals took its lowest structure, which they relaxed again on metals and left as it was elsewhere, so another form may be lower in them. Each value is for the lowest structure found in which the adsorbate stays whole, counted from the clean slab and the free adsorbate, and is negative for binding. A member that reacted in every start, or in effect in its lowest structure, is missing. Reactions weren't searched for and no barrier was calculated, so a member with no remark on a lower product may be only metastable too. Members can also differ in their cell, as each one's coverage shows, and unlike surfaces in their slab's thickness and in how fully they're ended."], "members": [{"member": "hydroxylated monoclinic HfO₂(-111), with 2.3 terminal OH and 2.3 bridging OH per nm²", "note": "0.8 per nm²; C bonded to the surface's Hf at 2.61 Å; its class is unchecked against measurements", "r²SCAN+rVV10": -1.6, "rev-vdW-DF2": -1.03, "RPBE-D3": -0.89, "HSE06-D3": -1.62, "ωB97M-V": -1.6}, {"member": "hydroxylated monoclinic HfO₂(001), with 7.6 bridging OH per nm²", "note": "0.9 per nm²; Zn bonded to the surface's O at 2.18 Å; its class is unchecked against measurements", "r²SCAN+rVV10": -1.18, "rev-vdW-DF2": -0.8, "RPBE-D3": -0.91, "HSE06-D3": -1.2, "ωB97M-V": -1.22}, {"member": "amorphous HfO₂ with 6.7 OH per nm²", "note": "0.8 per nm²; Zn partly bonded to the surface's Hf at 3.29 Å, reaching below the outermost atoms; its class is unchecked against measurements", "r²SCAN+rVV10": -1.07, "rev-vdW-DF2": -0.75, "RPBE-D3": -0.91, "HSE06-D3": -1.16, "ωB97M-V": -1.09}], "agreement": {"margin": 0.05, "all methods": {"on_each_member's_sign": {"agree": 3, "disagree": 0}, "on_each_pair's_order": {"agree": 0, "disagree": 0, "too_close_to_tell": 3}}, "rev-vdW-DF2 against r²SCAN+rVV10": {"on_each_member's_sign": {"agree": 3, "disagree": 0}, "on_each_pair's_order": {"agree": 2, "disagree": 0, "too_close_to_tell": 1}, "mean_difference": 0.423, "mean_absolute_difference_as_percent_of_the_mean_size": 33.0, "mean_absolute_difference_in_changes_between_members_as_percent_of_their_mean_size": 47.2}, "RPBE-D3 against r²SCAN+rVV10": {"on_each_member's_sign": {"agree": 3, "disagree": 0}, "on_each_pair's_order": {"agree": 0, "disagree": 0, "too_close_to_tell": 3}, "mean_difference": 0.38, "mean_absolute_difference_as_percent_of_the_mean_size": 29.6, "mean_absolute_difference_in_changes_between_members_as_percent_of_their_mean_size": 103.8}, "HSE06-D3 against r²SCAN+rVV10": {"on_each_member's_sign": {"agree": 3, "disagree": 0}, "on_each_pair's_order": {"agree": 2, "disagree": 0, "too_close_to_tell": 1}, "mean_difference": -0.0433, "mean_absolute_difference_as_percent_of_the_mean_size": 3.4, "mean_absolute_difference_in_changes_between_members_as_percent_of_their_mean_size": 13.2}, "ωB97M-V against r²SCAN+rVV10": {"on_each_member's_sign": {"agree": 3, "disagree": 0}, "on_each_pair's_order": {"agree": 3, "disagree": 0}, "mean_difference": -0.02, "mean_absolute_difference_as_percent_of_the_mean_size": 1.6, "mean_absolute_difference_in_changes_between_members_as_percent_of_their_mean_size": 7.5}}}]}